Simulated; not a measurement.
{"material": "P-42₁c Pd₄S(100) on Pbcn CaNb₂O₆(100)", "family": "metals on semiconductors and insulators", "design": {"substrate": "CaNb2O6", "film": "Pd4S", "fit": 1}, "method": "One abrupt interface between two stoichiometric slabs in vacuum, at 0 K, with the film strained to the substrate. Indices are on the axes of each space group's standard setting. Each crystal was relaxed beforehand in r²SCAN+rVV10 in VASP. The learned potential PET-MAD ranked its faces and endings, and with D3 chose the arrangement, and but for magnetic metals and some other magnets set the film's thinning and inner displacements and each slab's far face, which DFT holds as they are. r²SCAN+rVV10 in our DFT code (PAW, 480 eV, dipole correction) relaxed up to 6 Å on each side of the interface, and the same atoms of each slab alone, for up to three pairs of endings. The values are those of the pair with the highest work of separation less the cost of its two cuts, which is the potential's less what the bare slabs gain in DFT. Band edges are those of the unstrained bulk crystals in HSE06, plus any spin–orbit shift from r²SCAN in VASP, lined up by the atoms' potentials in each slab's middle, and followed to the interface along any field there.", "check_against_measurements": {"summary": "The barriers were compared with published measurements on 249 pairs, whatever face was measured and with a pair's two barriers related by its measured gap, and were 0.45 eV off for electrons and 0.53 for holes (root mean square), with the largest misses on wide gaps. Their differences between two substrates under one metal beat predicting none, though for electrons only narrowly without the gaps of over 5 eV, but those between two metals on one substrate didn't: they were 0.44 eV off against 0.38, though 70% of those measured at 0.2 eV or more had the right sign. The works were compared with those of 62 pairs, mostly from liquid drops on ceramics or glass and then raised by 28% (the median by which the solid metals' calculated surface energies exceed their liquids' measured surface tensions), and were 0.76 J/m² too high on average, most of all on nitrides, SiC and diamond, and their differences were worse than predicting none (1.04 against 0.54 J/m²). The dipole is unchecked. Where two metals' barriers were calculated to differ by 0.65 eV or more, the measured difference was typically a third of that, so a ranking of metals is the calculation's, and may not hold in real contacts. The 25 electron barriers that were calculated at 0.6 eV or less, with 1.5 eV or more for holes, were 0.5 eV too low on average. About a fifth of the library was added after this comparison: most of its magnets, ordered alloys and semimetals, every crystal of over 24 atoms, and those with Pr, Nd or a noble gas. Eleven electron barriers with those metals, seven of them Cr's, were then 0.77 eV off, or 0.43 without Cr on BN, which was 2.2 eV too low. Three more were stopped unfinished.", "properties": {"electron barrier": {"bar": "missed, with an error in a change of substrate of 0.63 eV, against a bar of 0.40 and 1.31 for predicting no change", "least_change_taken_as_resolved": "0.65 eV"}, "hole barrier": {"bar": "missed, with an error in a change of substrate of 0.80 eV, against a bar of 0.40 and 1.71 for predicting no change", "least_change_taken_as_resolved": "0.8 eV"}}, "failed": {"a barrier's change between two metals on one substrate": "an error of 0.44 eV, against a bar of 0.40 and 0.38 for predicting no change", "work of separation": "an error in a change of 1.04 J/m², against a bar of 0.45 and 0.54 for predicting no change"}}, "known_limit": "Against measurements of liquid metals on crystals with a gap, this method's works of separation did worse than predicting no change. They are those of ideal, clean faces, and can be many times the measured ones, above all on diamond, SiC and nitrides.", "warnings": ["Only those faces of CaNb₂O₆ that have small cells were tried, so it may have one of lower energy.", "Nothing tests how far the two crystals would react in time, or whether this interface could be grown. Other faces, endings or oxygen contents can give very different values."], "caution": "Some of these results are doubtful; see the notes after them.", "substrate": {"formula": "CaNb2O6", "space_group": "Pbcn", "lattice_lengths_A": [14.981, 5.737, 5.206], "face": "(100)", "cells_in_the_ending": 1, "outer_planes_before_relaxing": "Ca, O₄ at 1.4 Å, Nb₂ at 2.5 Å (the cut goes through a plane of Ca₂, and leaves it partly filled, with Ca)", "on_the_relaxed_bare_face": "each element's outermost atom lies at a depth of 0.0 Å for Ca, 0.8 Å for O and 2.0 Å for Nb", "hse06_gap_eV": 5.28, "r2scan_rvv10_gap_without_spin_orbit_coupling_eV": 4.18, "spin_orbit_coupling_included": true, "bare_ionisation_energy_eV": 4.62, "bare_electron_affinity_eV": -0.66}, "film": {"formula": "Pd4S", "space_group": "P-42_1c", "lattice_lengths_A": [5.136, 5.136, 5.599], "face": "(100)", "cells_in_the_ending": 1, "outer_planes_before_relaxing": "Pd, Pd₂ at 0.5 Å, Pd at 1.1 Å, S at 1.8 Å", "on_the_relaxed_bare_face": "each element's outermost atom lies at a depth of 0.0 Å for Pd and 1.0 Å for S", "note": "The lattice lengths are the unstrained crystal's, and the bare levels the strained film's.", "bare_work_function_eV": 5.02}, "fit": "1 cell of Pd₄S(100) on 1 of CaNb₂O₆(100), with [010] along [001], in 29.9 Å² and 79 atoms; the film is strained by +2.5% and +1.4% in the plane and −1.9% along its normal", "values": {"electron_barrier_eV": 2.74, "hole_barrier_eV": 2.54, "work_of_separation_J_per_m2": 1.24, "shortest_distance_across_A": 2.15, "interface_dipole_eV": 2.93}, "standard_errors": {}, "definitions": {"electron_barrier_eV": "The substrate's conduction edge less the Fermi level.", "hole_barrier_eV": "The Fermi level less the substrate's valence edge.", "work_of_separation_J_per_m2": "The energy to part the interface into two relaxed slabs, with the film still strained.", "shortest_distance_across_A": "The shortest distance between an atom of the substrate and one of the film.", "interface_dipole_eV": "How far joining raises the film's levels against the substrate's, from where a common vacuum level puts them."}, "search": ["the learned potential PET-MAD, with D3's dispersion, relaxed 64 placings of 2 pairs of endings, and has a work of separation of 1.27 J/m² for this one", "CaNb₂O₆ ends, before relaxing and in one cell of its face, in Ca, O₄ at 1.4 Å, Nb₂ at 2.5 Å (the cut goes through a plane of Ca₂, and leaves it partly filled, with Ca)", "Pd₄S ends, before relaxing and in one cell of its face, in Pd, Pd₂ at 0.5 Å, Pd at 1.1 Å, S at 1.8 Å"], "other_endings": ["in the same DFT with Pd₄S ending in S, Pd at 0.8 Å, Pd₂ at 1.3 Å, Pd at 1.8 Å, which ranks 0.45 J/m² behind: electron barrier 3.20 eV, hole barrier 2.08 eV, dipole +2.91 eV and work of separation 0.77 J/m², with a bare work function of 5.45 eV for Pd₄S and Pd–O nearest across (its joined cell's furthest atom, of Pd, moved 0.50 Å; less sure, for a slab that may have changed form)"], "bonding": "shortest distance across 2.15 Å (Pd–O, the film's atom first); contacts within 1.17 times their covalent radii and 0.7 Å of both atoms' shortest: Pd–O 3.3 per nm² at 2.15 Å, Pd–Ca 13.4 per nm² at 2.85–3.40 Å", "structure": {"cell_A": [[5.206, 0.0, 0.0], [0.0, 5.737, 0.0], [0.0, 0.0, 48.0]], "symbols": "Ca O O O O Nb Nb O O O O Nb Nb O O O O Ca Ca O O O O Nb Nb O O O O Nb Nb O O O O Ca Ca O O O O Nb Nb O O O O Nb Nb O O O O Ca S Pd Pd Pd Pd S Pd Pd Pd Pd S Pd Pd Pd Pd S Pd Pd Pd Pd S Pd Pd Pd Pd", "substrate_atoms": 54, "positions_from_the_learned_potential_A": [[3.98, 4.19, 6.59], [3.17, 2.34, 7.38], [0.58, 3.45, 7.51], [5.06, 0.3, 7.58], [2.55, 5.35, 7.68], [3.65, 1.12, 8.57], [1.05, 4.71, 8.68], [1.94, 0.84, 9.76], [4.55, 4.96, 9.81], [4.55, 2.09, 9.99], [1.95, 3.67, 10.04], [1.04, 1.8, 11.18], [3.65, 3.94, 11.18], [2.54, 2.48, 12.17], [5.15, 3.26, 12.17], [0.49, 0.54, 12.32], [3.09, 5.2, 12.32], [3.9, 1.29, 13.65], [1.3, 4.45, 13.65], [4.72, 5.2, 14.98], [2.11, 0.54, 14.98], [2.66, 3.26, 15.13], [0.06, 2.48, 15.13], [4.16, 3.94, 16.13], [1.56, 1.79, 16.13], [0.65, 3.66, 17.29], [3.25, 2.08, 17.29], [3.25, 4.95, 17.51], [0.65, 0.79, 17.51], [1.56, 4.66, 18.67], [4.16, 1.07, 18.67], [0.06, 5.35, 19.66], [2.66, 0.39, 19.66], [2.11, 3.41, 19.81], [4.72, 2.33, 19.81], [1.3, 1.58, 21.14], [3.9, 4.16, 21.14], [3.09, 2.33, 22.47], [0.49, 3.41, 22.47], [5.15, 0.39, 22.62], [2.54, 5.35, 22.62], [3.65, 1.07, 23.62], [1.04, 4.66, 23.61], [1.94, 0.77, 24.84], [4.56, 4.94, 24.73], [4.56, 2.02, 25.02], [1.94, 3.61, 24.97], [1.08, 1.79, 26.24], [3.66, 3.9, 26.1], [2.52, 2.56, 27.19], [5.19, 3.31, 27.06], [0.5, 0.68, 27.58], [3.19, 5.21, 27.2], [1.4, 4.46, 28.24], [2.86, 1.68, 41.41], [1.78, 5.56, 40.44], [1.09, 2.66, 40.32], [3.69, 3.5, 40.16], [4.37, 0.68, 39.97], [0.26, 4.5, 39.1], [2.19, 1.19, 38.2], [2.2, 4.07, 37.82], [4.87, 2.65, 37.65], [4.62, 5.61, 37.28], [3.02, 2.16, 36.37], [1.64, 0.13, 35.72], [1.22, 3.0, 35.3], [3.82, 4.07, 35.15], [4.31, 1.1, 34.8], [0.43, 4.97, 33.99], [2.27, 1.8, 33.08], [2.42, 4.7, 32.92], [4.84, 3.12, 32.77], [4.91, 0.36, 32.1], [3.5, 2.09, 31.03], [2.03, 0.36, 30.61], [1.44, 3.21, 30.78], [4.09, 4.21, 30.29], [4.73, 1.23, 29.39]], "relaxed_positions_A": [[3.98, 4.19, 6.59], [3.17, 2.34, 7.38], [0.58, 3.45, 7.51], [5.06, 0.3, 7.58], [2.55, 5.35, 7.68], [3.65, 1.12, 8.57], [1.05, 4.71, 8.68], [1.94, 0.84, 9.76], [4.55, 4.96, 9.81], [4.55, 2.09, 9.99], [1.95, 3.67, 10.04], [1.04, 1.8, 11.18], [3.65, 3.94, 11.18], [2.54, 2.48, 12.17], [5.15, 3.26, 12.17], [0.49, 0.54, 12.32], [3.09, 5.2, 12.32], [3.9, 1.29, 13.65], [1.3, 4.45, 13.65], [4.72, 5.2, 14.98], [2.11, 0.54, 14.98], [2.66, 3.26, 15.13], [0.06, 2.48, 15.13], [4.16, 3.94, 16.13], [1.56, 1.79, 16.13], [0.65, 3.66, 17.29], [3.25, 2.08, 17.29], [3.25, 4.95, 17.51], [0.65, 0.79, 17.51], [1.56, 4.66, 18.67], [4.16, 1.07, 18.67], [0.06, 5.35, 19.66], [2.66, 0.39, 19.66], [2.11, 3.41, 19.81], [4.72, 2.33, 19.81], [1.3, 1.58, 21.14], [3.9, 4.16, 21.14], [3.09, 2.33, 22.47], [0.49, 3.41, 22.47], [5.15, 0.39, 22.62], [2.54, 5.35, 22.62], [3.64, 1.07, 23.62], [1.04, 4.65, 23.61], [1.94, 0.77, 24.83], [4.56, 4.93, 24.74], [4.57, 2.02, 25.02], [1.94, 3.61, 24.97], [1.06, 1.78, 26.24], [3.65, 3.9, 26.1], [2.52, 2.54, 27.19], [5.19, 3.31, 27.07], [0.48, 0.65, 27.55], [3.15, 5.21, 27.18], [1.4, 4.46, 28.26], [2.93, 1.73, 41.42], [1.85, 5.62, 40.46], [1.16, 2.72, 40.33], [3.75, 3.56, 40.18], [4.44, 0.74, 39.98], [0.32, 4.56, 39.11], [2.25, 1.25, 38.21], [2.27, 4.13, 37.83], [4.94, 2.71, 37.66], [4.69, 5.67, 37.29], [3.09, 2.22, 36.38], [1.71, 0.19, 35.73], [1.28, 3.06, 35.32], [3.88, 4.13, 35.16], [4.37, 1.18, 34.81], [0.49, 5.02, 33.99], [2.24, 1.75, 33.12], [2.46, 4.64, 32.92], [4.84, 3.14, 32.79], [4.84, 0.39, 32.13], [3.49, 2.07, 31.04], [1.97, 0.33, 30.67], [1.43, 3.15, 30.79], [4.08, 4.21, 30.34], [4.69, 1.21, 29.38]], "largest_force_eV_per_A": 0.016}, "notes_on_the_results": {"warnings": ["CaNb₂O₆'s bare levels, and so the dipole, are those of its partly filled plane, and may be far from a real surface's. So may the line-up, where the crystals hardly bond.", "In the joined cell, through much of the slab of Pd₄S, some distances between neighbours have changed by about 0.4 Å beyond any strain, so it may no longer have the structure that is named."]}, "run_times": ["structure search with the learned potential PET-MAD and D3 (79 atoms): 322 s on 16 vCPUs (AMD EPYC).", "r²SCAN+rVV10 potentials and edges of a bulk crystal in our DFT code (36 atoms): 12 s on 16 vCPUs (AMD EPYC).", "HSE06 band edges of a bulk crystal in our DFT code (36 atoms): 21 s on 60 vCPUs (AMD EPYC).", "r²SCAN+rVV10 relaxation of a slab in our DFT code, 5 runs (25 to 79 atoms): 28 to 1,299 s each on 16 vCPUs (AMD EPYC, Intel Xeon).", "r²SCAN+rVV10 single point of a slab in our DFT code, 5 runs (25 to 79 atoms): 37 to 1,087 s each on 16 vCPUs (AMD EPYC, Intel Xeon)."]}